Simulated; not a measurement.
{"material": "Cm B₄C(010) on P6₃/mmc BaAgSb(10-12)", "family": "junctions of semiconductors and insulators", "design": {"substrate": "BaAgSb", "film": "B4C", "fit": 1}, "method": "One abrupt interface between two stoichiometric slabs in vacuum, at 0 K, with the film strained to the substrate. Indices are on the axes of each space group's standard setting. Each crystal was relaxed beforehand in r²SCAN+rVV10 in VASP. The learned potential PET-MAD ranked its faces and endings, and with D3 chose the arrangement, and but for magnetic metals and some other magnets set the film's thinning and inner displacements and each slab's far face, which DFT holds as they are. r²SCAN+rVV10 in our DFT code (PAW, 480 eV, dipole correction) relaxed up to 6 Å on each side of the interface, and the same atoms of each slab alone, for up to three pairs of endings. The values are those of the pair with the highest work of separation less the cost of its two cuts, which is the potential's less what the bare slabs gain in DFT. That pair's bare film is then compared, by its shape, with a table, made once beforehand, of the substrates that this library's calculations relaxed for the same cut of its face. Here the most like of them lies clearly above the lowest in a cell that tiles this one, of those with no more paired anions. So the film is also started from that lowest slab, strained to fit, and relaxed and run in the same way as the search's. It ends 0.20 J/m² lower, so the work of separation, the film's bare levels and the dipole are that film's. The field that carries the film's band edges to the interface in the joined cell is still fitted with the search's own film. Band edges are those of the unstrained bulk crystals in HSE06, plus any spin–orbit shift, lined up by the atoms' potentials in each slab's middle, and followed to the interface along any field there. The spin–orbit shifts of BaAgSb are HSE06's own, on that build. They're how far the whole zone's edges move, against the mean potential, when the coupling is turned on.", "check_against_measurements": {"summary": "The valence offsets were compared with published measurements on 103 pairs, whatever face was measured, and the conduction offsets on 40, many of them derived from measured gaps. They were 0.91 and 0.93 eV off (root mean square). Half of the valence offsets were within 0.38 eV, but 19 missed by over 1 eV, and the worst by 3.9 eV. Sorted afterwards, those with a face that is said to be made neutral by a partly filled plane, or with a warning of a field, did no better than predicting no change, and those with a gap of over 6 eV were about 1.2 eV off. The work and the dipole are unchecked. About a fifth of the library was added after this comparison: most of its magnets, ordered alloys and semimetals, every crystal of over 24 atoms, and those with Pr, Nd or a noble gas.", "properties": {"valence offset": {"bar": "missed, with a mean error in a change of 0.92 eV, against a bar of 0.35 and 1.76 for predicting no change", "least_change_taken_as_resolved": "0.95 eV"}, "conduction offset": {"bar": "missed, with a mean error in a change of 0.70 eV, against a bar of 0.35 and 1.42 for predicting no change", "least_change_taken_as_resolved": "0.95 eV"}}}, "warnings": ["B₄C is a small ordered cell, which stands for a crystal whose mixed atoms are usually disordered. Its gap and band edges may differ from a random one's by a few tenths of an eV.", "Real boron carbide's gap is much narrower than any ordered cell's.", "Nothing tests how far the two crystals would react in time, or whether this interface could be grown. Other faces, endings or oxygen contents can give very different values."], "caution": "Some of these results are doubtful; see the notes after them.", "substrate": {"formula": "BaAgSb", "space_group": "P6_3/mmc", "lattice_lengths_A": [4.844, 4.844, 9.208], "face": "(10-12)", "cells_in_the_ending": 1, "outer_planes_before_relaxing": "AgSb, Ba₂ at 0.5 Å, AgSb at 1.0 Å", "on_the_relaxed_bare_face": "each element's outermost atom lies at a depth of 0.0 Å for Sb, 0.2 Å for Ag and 0.3 Å for Ba", "hse06_gap_eV": 0.32, "r2scan_rvv10_gap_without_spin_orbit_coupling_eV": 0.26, "spin_orbit_coupling_included": true, "bare_ionisation_energy_eV": 3.24, "bare_electron_affinity_eV": 2.91}, "film": {"formula": "B4C", "space_group": "Cm", "lattice_lengths_A": [8.747, 5.592, 5.041], "face": "(010)", "cells_in_the_ending": 1, "outer_planes_before_relaxing": "B₂, B₂ at 0.5 Å, B₄C₃ at 1.4 Å, B₂ at 2.3 Å", "on_the_relaxed_bare_face": "each element's outermost atom lies at a depth of 0.0 Å for B and 1.1 Å for C", "note": "The lattice lengths are the unstrained crystal's, and the bare levels the strained film's.", "hse06_gap_eV": 3.78, "r2scan_rvv10_gap_without_spin_orbit_coupling_eV": 3.19, "spin_orbit_coupling_included": false, "bare_ionisation_energy_eV": 6.54, "bare_electron_affinity_eV": 2.76}, "fit": "3 cells of B₄C(010) on 2 of BaAgSb(10-12), with [102] along [1-210], in 120.7 Å² and 366 atoms; the film is strained by +4.6% and −0.5% in the plane and −0.4% along its normal", "values": {"valence_offset_eV": -1.96, "conduction_offset_eV": 1.5, "work_of_separation_J_per_m2": 1.54, "shortest_distance_across_A": 2.21, "interface_dipole_eV": 1.34, "alignment": "straddling (type I), with the lower conduction edge in BaAgSb and the higher valence edge in BaAgSb"}, "standard_errors": {}, "definitions": {"valence_offset_eV": "The film's valence edge less the substrate's.", "conduction_offset_eV": "The film's conduction edge less the substrate's.", "work_of_separation_J_per_m2": "The energy to part the interface into two relaxed slabs, with the film still strained.", "shortest_distance_across_A": "The shortest distance between an atom of the substrate and one of the film.", "interface_dipole_eV": "How far joining raises the film's levels against the substrate's, from where a common vacuum level puts them."}, "search": ["the learned potential PET-MAD, with D3's dispersion, relaxed 32 placings of 2 pairs of endings, and has a work of separation of 1.84 J/m² for this one, against its own bare slabs", "BaAgSb ends, before relaxing and in one cell of its face, in AgSb, Ba₂ at 0.5 Å, AgSb at 1.0 Å", "B₄C ends, before relaxing and in one cell of its face, in B₂, B₂ at 0.5 Å, B₄C₃ at 1.4 Å, B₂ at 2.3 Å"], "other_endings": ["with B₄C ending in B, B₂ at 0.5 Å, B at 1.0 Å, B₄C₃ at 1.9 Å (the cut goes through a plane of B₂, and leaves it partly filled, with B), the search's own cells rank 0.44 J/m² behind in the same DFT, and that pair was taken no further"], "bonding": "shortest distance across 2.21 Å (B–Ag, the film's atom first); contacts within 1.17 times their covalent radii and 0.7 Å of both atoms' shortest: B–Ag 5.8 per nm² at 2.21–2.39 Å, C–Sb 0.8 per nm² at 2.23 Å, B–Sb 3.3 per nm² at 2.31–2.49 Å, C–Ag 0.8 per nm² at 2.58 Å, C–Ba 2.5 per nm² at 2.68–3.01 Å, B–Ba 5.8 per nm² at 2.74–3.17 Å", "structure": {"cell_A": [[9.688, 0.0, 0.0], [0.0, 12.457, 0.0], [0.0, 0.0, 53.76]], "symbols": "Ag Sb Ba Ba Ag Sb Ag Sb Ba Ba Ag Sb Ag Sb Ba Ba Ag Sb Ag Sb Ba Ba Ag Sb Ag Sb Ba Ba Ag Sb Ag Sb Ba Ba Ag Sb Ag Sb Ba Ba Ag Sb Ag Sb Ba Ba Ag Sb Ag Sb Ba Ba Ag Sb Ag Sb Ba Ba Ag Sb Ag Sb Ba Ba Ag Sb Ag Sb Ba Ba Ag Sb Ag Sb Ba Ba Ag Sb Ag Sb Ba Ba Ag Sb Ag Sb Ba Ba Ag Sb Ag Sb Ba Ba Ag Sb B B B B B B B B C C C B B B B B B B B B B B B C C C B B B B B B B B B B B B C C C B B B B B B B B B B B B C C C B B B B B B B B B B B B C C C B B B B B B B B B B B B C C C B B B B B B B B B B B B C C C B B B B B B B B B B B B C C C B B B B B B B B B B B B C C C B B B B B B B B B B B B C C C B B B B B B B B B B B B C C C B B B B B B B B B B B B C C C B B B B B B B B B B B B C C C B B B B B B B B B B B B C C C B B B B B B B B B B B B C C C B B B B B B B B B B B B C C C B B B B B B B B B B B B C C C B B B B B B B B B B B B C C C B B B B", "substrate_atoms": 96, "positions_from_the_learned_potential_A": [[2.42, 1.59, 6.86], [4.85, 7.75, 6.61], [2.42, 5.28, 6.92], [0.0, 11.23, 7.1], [2.43, 8.71, 7.56], [0.0, 2.49, 7.44], [4.85, 4.4, 9.54], [2.42, 10.69, 9.58], [0.0, 7.98, 10.11], [2.42, 1.77, 10.19], [0.0, 11.58, 10.65], [2.42, 5.3, 10.63], [2.42, 7.2, 12.71], [4.84, 0.97, 12.71], [2.42, 10.79, 13.22], [0.0, 4.56, 13.22], [2.42, 1.92, 13.74], [0.0, 8.14, 13.74], [4.84, 10.03, 15.81], [2.42, 3.8, 15.81], [0.0, 1.16, 16.33], [2.42, 7.38, 16.33], [0.0, 4.74, 16.84], [2.42, 10.97, 16.84], [2.42, 0.4, 18.91], [4.84, 6.62, 18.91], [2.42, 3.98, 19.43], [-0.0, 10.21, 19.43], [2.42, 7.57, 19.94], [0.0, 1.34, 19.94], [4.84, 3.22, 22.01], [2.42, 9.45, 22.01], [-0.0, 6.81, 22.53], [2.42, 0.58, 22.53], [0.0, 10.39, 23.04], [2.42, 4.16, 23.04], [2.37, 5.87, 25.27], [4.88, 12.27, 25.05], [2.39, 9.57, 25.49], [9.57, 3.33, 25.48], [2.38, 0.85, 26.01], [9.63, 6.92, 26.3], [4.73, 8.76, 28.56], [2.38, 3.09, 27.67], [0.68, 0.87, 29.69], [2.36, 6.38, 28.73], [9.64, 3.9, 28.82], [1.34, 10.01, 28.77], [7.27, 1.59, 6.86], [0.01, 7.75, 6.61], [7.27, 5.28, 6.92], [4.85, 11.23, 7.1], [7.27, 8.71, 7.56], [4.85, 2.49, 7.44], [0.0, 4.4, 9.54], [7.27, 10.69, 9.58], [4.84, 7.98, 10.11], [7.27, 1.77, 10.19], [4.85, 11.58, 10.65], [7.27, 5.3, 10.63], [7.27, 7.2, 12.71], [9.69, 0.97, 12.71], [7.27, 10.79, 13.22], [4.84, 4.56, 13.22], [7.27, 1.92, 13.74], [4.84, 8.14, 13.74], [9.69, 10.03, 15.81], [7.27, 3.8, 15.81], [4.84, 1.16, 16.33], [7.27, 7.38, 16.33], [4.84, 4.74, 16.84], [7.27, 10.97, 16.84], [7.27, 0.4, 18.91], [9.69, 6.62, 18.91], [7.27, 3.98, 19.43], [4.84, 10.21, 19.43], [7.27, 7.57, 19.94], [4.84, 1.34, 19.94], [9.69, 3.22, 22.01], [7.27, 9.45, 22.01], [4.84, 6.81, 22.53], [7.27, 0.58, 22.53], [4.84, 10.39, 23.04], [7.27, 4.16, 23.04], [7.26, 6.07, 25.18], [0.0, 12.24, 25.09], [7.46, 9.6, 26.06], [4.97, 3.35, 25.62], [7.32, 0.61, 26.27], [4.82, 7.14, 26.18], [9.03, 8.3, 29.68], [7.27, 2.36, 28.4], [4.31, 11.97, 28.4], [6.52, 5.82, 29.04], [4.32, 2.96, 29.51], [6.91, 9.9, 30.15], [0.55, 0.69, 47.14], [2.08, 1.27, 47.15], [0.87, 2.23, 46.62], [1.76, 12.19, 46.61], [9.3, 1.29, 45.84], [2.45, 2.46, 45.86], [3.06, 0.7, 45.86], [7.8, 3.05, 46.06], [0.26, 12.08, 45.84], [7.74, 4.42, 45.72], [7.84, 1.67, 45.73], [1.86, 12.02, 44.91], [0.8, 2.39, 44.9], [8.59, 4.81, 44.49], [6.99, 1.3, 44.49], [2.17, 1.31, 44.42], [0.5, 0.65, 44.4], [5.65, 2.38, 43.95], [0.23, 3.74, 43.94], [4.54, 1.27, 43.05], [7.26, 2.44, 43.05], [7.82, 0.69, 43.06], [9.41, 11.33, 43.02], [8.39, 3.78, 43.05], [9.4, 0.31, 43.05], [2.97, 1.58, 43.06], [0.24, 3.73, 42.15], [5.66, 2.38, 42.14], [0.52, 0.66, 41.71], [2.17, 1.29, 41.69], [7.01, 1.29, 41.63], [8.59, 4.81, 41.62], [0.81, 2.38, 41.18], [1.85, 12.04, 41.17], [9.38, 1.27, 40.27], [2.4, 2.44, 40.27], [2.98, 0.7, 40.27], [7.74, 3.02, 40.27], [0.31, 12.12, 40.27], [7.78, 4.46, 40.27], [7.82, 1.57, 40.27], [1.85, 12.04, 39.37], [0.81, 2.38, 39.36], [8.59, 4.81, 38.92], [7.01, 1.29, 38.91], [2.17, 1.29, 38.85], [0.52, 0.66, 38.83], [5.66, 2.38, 38.4], [0.23, 3.73, 38.38], [4.54, 1.27, 37.49], [7.25, 2.44, 37.49], [7.83, 0.7, 37.48], [9.36, 11.32, 37.49], [8.38, 3.81, 37.48], [9.39, 0.31, 37.49], [2.97, 1.57, 37.49], [0.24, 3.73, 36.58], [5.66, 2.38, 36.58], [0.52, 0.66, 36.14], [2.17, 1.29, 36.12], [7.01, 1.29, 36.07], [8.59, 4.81, 36.05], [0.81, 2.38, 35.61], [1.85, 12.04, 35.6], [9.38, 1.27, 34.71], [2.42, 2.44, 34.69], [2.97, 0.68, 34.69], [7.79, 3.03, 34.72], [0.32, 12.08, 34.72], [7.79, 4.47, 34.7], [7.82, 1.58, 34.7], [1.84, 12.03, 33.8], [0.8, 2.36, 33.82], [8.58, 4.82, 33.35], [7.0, 1.3, 33.34], [2.13, 1.3, 33.25], [0.49, 0.63, 33.28], [5.65, 2.39, 32.9], [0.25, 3.69, 32.88], [4.5, 1.27, 32.01], [7.25, 2.47, 31.94], [7.83, 0.7, 31.88], [9.37, 11.29, 31.83], [8.35, 3.78, 31.97], [9.28, 0.22, 32.07], [3.01, 1.67, 32.03], [0.18, 3.77, 31.17], [5.66, 2.34, 31.15], [6.96, 1.37, 30.49], [8.63, 4.77, 30.64], [3.78, 4.84, 47.14], [5.31, 5.42, 47.15], [4.1, 6.38, 46.62], [4.99, 3.88, 46.61], [2.84, 5.44, 45.84], [5.68, 6.61, 45.86], [6.29, 4.85, 45.86], [1.34, 7.2, 46.06], [3.49, 3.77, 45.84], [1.28, 8.57, 45.72], [1.38, 5.82, 45.73], [5.09, 3.72, 44.91], [4.03, 6.54, 44.9], [2.13, 8.97, 44.49], [0.54, 5.46, 44.49], [5.4, 5.46, 44.42], [3.73, 4.81, 44.4], [8.88, 6.53, 43.95], [3.46, 7.89, 43.94], [7.77, 5.43, 43.05], [0.8, 6.6, 43.05], [1.36, 4.84, 43.06], [2.95, 3.02, 43.02], [1.93, 7.94, 43.05], [2.94, 4.47, 43.05], [6.2, 5.73, 43.06], [3.46, 7.89, 42.15], [8.88, 6.53, 42.14], [3.75, 4.81, 41.71], [5.4, 5.44, 41.69], [0.55, 5.45, 41.63], [2.13, 8.96, 41.62], [4.04, 6.53, 41.18], [5.08, 3.73, 41.17], [2.92, 5.43, 40.27], [5.63, 6.59, 40.27], [6.21, 4.85, 40.27], [1.29, 7.17, 40.27], [3.54, 3.81, 40.27], [1.32, 8.61, 40.27], [1.36, 5.72, 40.27], [5.08, 3.73, 39.37], [4.04, 6.53, 39.36], [2.13, 8.96, 38.92], [0.55, 5.44, 38.91], [5.4, 5.45, 38.85], [3.75, 4.81, 38.83], [8.89, 6.53, 38.4], [3.46, 7.89, 38.38], [7.77, 5.43, 37.49], [0.79, 6.59, 37.49], [1.37, 4.85, 37.48], [2.9, 3.02, 37.49], [1.92, 7.96, 37.48], [2.93, 4.46, 37.49], [6.2, 5.72, 37.49], [3.46, 7.89, 36.58], [8.88, 6.53, 36.58], [3.75, 4.81, 36.14], [5.4, 5.44, 36.12], [0.55, 5.45, 36.07], [2.13, 8.96, 36.05], [4.04, 6.53, 35.61], [5.08, 3.73, 35.6], [2.93, 5.43, 34.7], [5.64, 6.59, 34.7], [6.21, 4.85, 34.69], [1.33, 7.18, 34.73], [3.55, 3.79, 34.7], [1.34, 8.62, 34.7], [1.36, 5.73, 34.7], [5.08, 3.74, 33.82], [4.04, 6.53, 33.81], [2.14, 8.96, 33.35], [0.56, 5.45, 33.35], [5.39, 5.48, 33.26], [3.76, 4.82, 33.26], [8.92, 6.55, 32.83], [3.5, 7.86, 32.82], [7.73, 5.51, 31.93], [0.85, 6.57, 31.92], [1.42, 4.81, 31.95], [3.07, 3.04, 31.55], [1.96, 7.88, 31.91], [2.88, 4.39, 32.05], [6.24, 5.9, 32.01], [3.55, 7.93, 31.05], [8.95, 6.48, 31.01], [0.49, 5.35, 30.63], [2.21, 8.88, 30.56], [7.01, 8.99, 47.14], [8.54, 9.58, 47.15], [7.33, 10.53, 46.62], [8.22, 8.04, 46.61], [6.07, 9.6, 45.84], [8.91, 10.76, 45.86], [9.51, 9.01, 45.86], [4.57, 11.36, 46.06], [6.72, 7.92, 45.84], [4.51, 0.27, 45.72], [4.61, 9.97, 45.73], [8.32, 7.87, 44.91], [7.26, 10.7, 44.9], [5.36, 0.66, 44.49], [3.76, 9.61, 44.49], [8.63, 9.61, 44.42], [6.96, 8.96, 44.4], [2.43, 10.68, 43.95], [6.69, 12.04, 43.94], [1.31, 9.58, 43.05], [4.03, 10.75, 43.05], [4.59, 8.99, 43.06], [6.18, 7.17, 43.02], [5.16, 12.09, 43.05], [6.17, 8.62, 43.05], [9.43, 9.88, 43.06], [6.69, 12.04, 42.15], [2.43, 10.68, 42.14], [6.98, 8.96, 41.71], [8.63, 9.6, 41.69], [3.78, 9.6, 41.63], [5.36, 0.66, 41.62], [7.27, 10.68, 41.18], [8.31, 7.89, 41.17], [6.15, 9.58, 40.27], [8.86, 10.75, 40.27], [9.44, 9.01, 40.27], [4.51, 11.32, 40.27], [6.77, 7.96, 40.27], [4.55, 0.31, 40.27], [4.59, 9.88, 40.27], [8.31, 7.89, 39.37], [7.27, 10.68, 39.36], [5.36, 0.66, 38.92], [3.78, 9.6, 38.91], [8.63, 9.6, 38.85], [6.98, 8.96, 38.83], [2.43, 10.68, 38.4], [6.69, 12.04, 38.38], [1.31, 9.58, 37.49], [4.02, 10.75, 37.49], [4.6, 9.01, 37.48], [6.13, 7.17, 37.49], [5.15, 12.12, 37.48], [6.16, 8.61, 37.49], [9.43, 9.88, 37.49], [6.69, 12.04, 36.58], [2.43, 10.68, 36.58], [6.98, 8.96, 36.14], [8.63, 9.6, 36.12], [3.78, 9.6, 36.07], [5.36, 0.66, 36.05], [7.27, 10.68, 35.61], [8.31, 7.89, 35.6], [6.16, 9.58, 34.69], [8.88, 10.75, 34.71], [9.45, 8.99, 34.7], [4.56, 11.33, 34.75], [6.77, 7.95, 34.68], [4.55, 0.31, 34.72], [4.59, 9.89, 34.7], [8.32, 7.88, 33.8], [7.28, 10.7, 33.79], [5.36, 0.65, 33.4], [3.78, 9.61, 33.34], [8.64, 9.6, 33.27], [7.0, 8.98, 33.26], [2.41, 10.69, 32.8], [6.67, 12.04, 32.82], [1.31, 9.53, 31.92], [4.02, 10.77, 31.9], [4.63, 9.02, 31.96], [6.16, 7.28, 31.74], [5.11, 12.11, 31.95], [6.19, 8.74, 31.9], [9.49, 9.88, 31.99], [6.58, 12.09, 31.03], [2.46, 10.54, 30.95], [3.83, 9.55, 30.55], [5.33, 0.76, 30.61]], "relaxed_positions_A": [[2.42, 1.59, 6.86], [4.85, 7.75, 6.61], [2.42, 5.28, 6.92], [0.0, 11.23, 7.1], [2.43, 8.71, 7.56], [0.0, 2.49, 7.44], [4.85, 4.4, 9.54], [2.42, 10.69, 9.58], [0.0, 7.98, 10.11], [2.42, 1.77, 10.19], [0.0, 11.58, 10.65], [2.42, 5.3, 10.63], [2.42, 7.2, 12.71], [4.84, 0.97, 12.71], [2.42, 10.79, 13.22], [0.0, 4.56, 13.22], [2.42, 1.92, 13.74], [0.0, 8.14, 13.74], [4.84, 10.03, 15.81], [2.42, 3.8, 15.81], [0.0, 1.16, 16.33], [2.42, 7.38, 16.33], [0.0, 4.74, 16.84], [2.42, 10.97, 16.84], [2.42, 0.4, 18.91], [4.84, 6.62, 18.91], [2.42, 3.98, 19.43], [0.0, 10.21, 19.43], [2.42, 7.57, 19.94], [0.0, 1.34, 19.94], [4.84, 3.22, 22.01], [2.42, 9.45, 22.01], [0.0, 6.81, 22.53], [2.42, 0.58, 22.53], [0.0, 10.39, 23.04], [2.42, 4.16, 23.04], [2.38, 5.89, 25.27], [4.86, 12.32, 25.01], [2.36, 9.57, 25.49], [9.58, 3.34, 25.5], [2.37, 0.86, 26.04], [9.6, 6.88, 26.31], [4.7, 8.8, 28.6], [2.42, 3.16, 27.65], [0.97, 0.92, 29.85], [2.36, 6.42, 28.73], [9.65, 3.89, 28.87], [1.43, 10.09, 28.81], [7.27, 1.59, 6.86], [0.01, 7.75, 6.61], [7.27, 5.28, 6.92], [4.85, 11.23, 7.1], [7.27, 8.71, 7.56], [4.85, 2.49, 7.44], [0.0, 4.4, 9.54], [7.27, 10.69, 9.58], [4.84, 7.98, 10.11], [7.27, 1.77, 10.19], [4.85, 11.58, 10.65], [7.27, 5.3, 10.63], [7.27, 7.2, 12.71], [9.69, 0.97, 12.71], [7.27, 10.79, 13.22], [4.84, 4.56, 13.22], [7.27, 1.92, 13.74], [4.84, 8.14, 13.74], [9.69, 10.03, 15.81], [7.27, 3.8, 15.81], [4.84, 1.16, 16.33], [7.27, 7.38, 16.33], [4.84, 4.74, 16.84], [7.27, 10.97, 16.84], [7.27, 0.4, 18.91], [9.69, 6.62, 18.91], [7.27, 3.98, 19.43], [4.84, 10.21, 19.43], [7.27, 7.57, 19.94], [4.84, 1.34, 19.94], [9.69, 3.22, 22.01], [7.27, 9.45, 22.01], [4.84, 6.81, 22.53], [7.27, 0.58, 22.53], [4.84, 10.39, 23.04], [7.27, 4.16, 23.04], [7.22, 6.07, 25.16], [-0.0, 12.25, 25.09], [7.38, 9.6, 25.82], [4.98, 3.38, 25.62], [7.3, 0.61, 26.23], [4.8, 7.14, 26.2], [9.07, 8.39, 29.86], [7.35, 2.34, 28.4], [4.44, 12.02, 28.33], [6.59, 5.92, 29.02], [4.31, 3.12, 29.59], [6.87, 9.92, 30.13], [0.56, 0.68, 47.18], [2.08, 1.26, 47.19], [0.88, 2.22, 46.67], [1.76, 12.18, 46.66], [9.31, 1.28, 45.88], [2.45, 2.45, 45.9], [3.06, 0.69, 45.9], [7.8, 3.04, 46.11], [0.27, 12.07, 45.88], [7.75, 4.41, 45.77], [7.84, 1.66, 45.77], [1.87, 12.01, 44.95], [0.81, 2.38, 44.94], [8.6, 4.8, 44.54], [7.0, 1.3, 44.54], [2.18, 1.3, 44.47], [0.51, 0.64, 44.44], [5.66, 2.37, 43.99], [0.23, 3.73, 43.98], [4.54, 1.26, 43.1], [7.26, 2.44, 43.1], [7.83, 0.68, 43.1], [9.41, 11.32, 43.06], [8.39, 3.77, 43.09], [9.4, 0.3, 43.1], [2.97, 1.57, 43.1], [0.24, 3.72, 42.2], [5.66, 2.37, 42.19], [0.52, 0.65, 41.75], [2.17, 1.28, 41.73], [7.01, 1.29, 41.68], [8.6, 4.8, 41.66], [0.82, 2.37, 41.22], [1.85, 12.03, 41.21], [9.39, 1.26, 40.31], [2.41, 2.43, 40.31], [2.99, 0.69, 40.31], [7.75, 3.01, 40.32], [0.31, 12.11, 40.31], [7.78, 4.45, 40.31], [7.82, 1.56, 40.31], [1.85, 12.03, 39.41], [0.81, 2.37, 39.4], [8.6, 4.8, 38.96], [7.02, 1.28, 38.95], [2.17, 1.29, 38.89], [0.52, 0.65, 38.88], [5.66, 2.37, 38.44], [0.24, 3.72, 38.43], [4.54, 1.26, 37.53], [7.25, 2.43, 37.53], [7.83, 0.69, 37.53], [9.36, 11.31, 37.53], [8.39, 3.8, 37.53], [9.4, 0.3, 37.53], [2.98, 1.56, 37.53], [0.24, 3.72, 36.63], [5.66, 2.37, 36.62], [0.52, 0.65, 36.18], [2.17, 1.28, 36.17], [7.01, 1.29, 36.11], [8.6, 4.8, 36.09], [0.82, 2.37, 35.66], [1.85, 12.03, 35.64], [9.38, 1.26, 34.75], [2.42, 2.41, 34.73], [2.97, 0.67, 34.73], [7.79, 3.0, 34.74], [0.32, 12.07, 34.76], [7.79, 4.45, 34.74], [7.82, 1.56, 34.74], [1.84, 12.03, 33.83], [0.81, 2.34, 33.86], [8.58, 4.8, 33.38], [7.0, 1.29, 33.37], [2.14, 1.29, 33.28], [0.48, 0.62, 33.3], [5.64, 2.38, 32.94], [0.26, 3.67, 32.92], [4.46, 1.28, 32.06], [7.24, 2.44, 31.96], [7.83, 0.66, 31.9], [9.38, 11.27, 31.85], [8.35, 3.77, 32.01], [9.31, 0.22, 32.05], [2.94, 1.59, 31.96], [0.17, 3.82, 31.22], [5.62, 2.31, 31.19], [6.92, 1.36, 30.52], [8.63, 4.76, 30.68], [3.78, 4.83, 47.18], [5.31, 5.41, 47.19], [4.11, 6.37, 46.67], [4.99, 3.88, 46.66], [2.85, 5.43, 45.88], [5.68, 6.6, 45.9], [6.29, 4.84, 45.9], [1.34, 7.19, 46.11], [3.5, 3.76, 45.88], [1.29, 8.56, 45.77], [1.39, 5.81, 45.77], [5.1, 3.71, 44.95], [4.04, 6.53, 44.94], [2.14, 8.96, 44.54], [0.54, 5.45, 44.54], [5.41, 5.45, 44.47], [3.74, 4.8, 44.44], [8.89, 6.52, 43.99], [3.46, 7.88, 43.98], [7.77, 5.42, 43.1], [0.8, 6.59, 43.1], [1.37, 4.83, 43.1], [2.95, 3.01, 43.06], [1.94, 7.93, 43.09], [2.94, 4.46, 43.1], [6.2, 5.72, 43.1], [3.47, 7.88, 42.2], [8.89, 6.52, 42.19], [3.75, 4.8, 41.75], [5.4, 5.44, 41.73], [0.56, 5.44, 41.68], [2.14, 8.95, 41.66], [4.05, 6.52, 41.22], [5.08, 3.72, 41.21], [2.93, 5.42, 40.31], [5.64, 6.58, 40.31], [6.21, 4.85, 40.31], [1.29, 7.16, 40.32], [3.54, 3.8, 40.31], [1.32, 8.61, 40.31], [1.36, 5.72, 40.31], [5.08, 3.72, 39.41], [4.04, 6.52, 39.4], [2.14, 8.95, 38.96], [0.56, 5.44, 38.95], [5.4, 5.44, 38.89], [3.75, 4.8, 38.88], [8.89, 6.52, 38.44], [3.47, 7.88, 38.43], [7.77, 5.42, 37.53], [0.79, 6.58, 37.53], [1.37, 4.85, 37.53], [2.9, 3.01, 37.53], [1.93, 7.96, 37.53], [2.94, 4.45, 37.53], [6.21, 5.72, 37.53], [3.47, 7.88, 36.63], [8.89, 6.52, 36.62], [3.75, 4.8, 36.18], [5.4, 5.44, 36.17], [0.56, 5.44, 36.11], [2.14, 8.95, 36.09], [4.05, 6.52, 35.66], [5.08, 3.72, 35.64], [2.93, 5.42, 34.74], [5.64, 6.57, 34.73], [6.21, 4.83, 34.73], [1.34, 7.16, 34.75], [3.56, 3.77, 34.74], [1.33, 8.6, 34.74], [1.36, 5.71, 34.75], [5.08, 3.73, 33.85], [4.05, 6.52, 33.84], [2.14, 8.95, 33.4], [0.58, 5.44, 33.38], [5.39, 5.47, 33.28], [3.76, 4.8, 33.28], [8.93, 6.54, 32.85], [3.49, 7.85, 32.85], [7.7, 5.54, 31.95], [0.86, 6.56, 31.96], [1.44, 4.8, 31.98], [3.07, 2.99, 31.63], [1.98, 7.89, 31.96], [2.91, 4.36, 32.05], [6.22, 5.88, 32.01], [3.59, 7.91, 31.05], [8.96, 6.51, 31.02], [0.49, 5.36, 30.66], [2.22, 8.9, 30.62], [7.01, 8.99, 47.18], [8.54, 9.57, 47.19], [7.33, 10.53, 46.67], [8.22, 8.03, 46.66], [6.08, 9.59, 45.88], [8.91, 10.76, 45.9], [9.52, 9.0, 45.9], [4.57, 11.35, 46.11], [6.73, 7.92, 45.88], [4.52, 0.26, 45.77], [4.61, 9.97, 45.77], [8.32, 7.86, 44.95], [7.26, 10.69, 44.94], [5.37, 0.65, 44.54], [3.77, 9.6, 44.54], [8.64, 9.6, 44.47], [6.97, 8.95, 44.44], [2.43, 10.67, 43.99], [6.69, 12.03, 43.98], [1.31, 9.57, 43.1], [4.03, 10.74, 43.1], [4.6, 8.98, 43.1], [6.18, 7.16, 43.06], [5.16, 12.08, 43.09], [6.17, 8.61, 43.1], [9.43, 9.87, 43.1], [6.7, 12.03, 42.2], [2.43, 10.67, 42.19], [6.98, 8.95, 41.75], [8.63, 9.59, 41.73], [3.79, 9.59, 41.68], [5.37, 0.65, 41.66], [7.28, 10.67, 41.22], [8.31, 7.88, 41.21], [6.16, 9.57, 40.31], [8.86, 10.74, 40.31], [9.44, 9.0, 40.31], [4.52, 11.31, 40.32], [6.77, 7.96, 40.31], [4.55, 0.3, 40.31], [4.59, 9.87, 40.31], [8.31, 7.88, 39.41], [7.27, 10.67, 39.4], [5.37, 0.65, 38.96], [3.79, 9.59, 38.95], [8.63, 9.59, 38.89], [6.98, 8.95, 38.88], [2.43, 10.67, 38.44], [6.7, 12.03, 38.43], [1.31, 9.57, 37.53], [4.02, 10.74, 37.53], [4.6, 9.0, 37.53], [6.13, 7.16, 37.53], [5.16, 12.11, 37.53], [6.17, 8.61, 37.53], [9.44, 9.87, 37.53], [6.7, 12.03, 36.63], [2.43, 10.67, 36.62], [6.98, 8.95, 36.18], [8.63, 9.59, 36.17], [3.79, 9.59, 36.11], [5.37, 0.65, 36.09], [7.28, 10.67, 35.66], [8.31, 7.88, 35.64], [6.16, 9.58, 34.73], [8.88, 10.73, 34.74], [9.45, 8.97, 34.74], [4.56, 11.31, 34.77], [6.78, 7.92, 34.72], [4.54, 0.29, 34.77], [4.59, 9.87, 34.74], [8.32, 7.88, 33.83], [7.28, 10.68, 33.83], [5.34, 0.66, 33.44], [3.78, 9.61, 33.38], [8.65, 9.59, 33.29], [7.0, 8.98, 33.28], [2.41, 10.7, 32.85], [6.66, 12.03, 32.86], [1.28, 9.55, 31.97], [4.03, 10.76, 31.95], [4.64, 9.0, 32.0], [6.13, 7.27, 31.74], [5.11, 12.11, 32.01], [6.21, 8.74, 31.91], [9.45, 9.84, 31.96], [6.55, 12.09, 31.05], [2.47, 10.53, 31.02], [3.84, 9.56, 30.59], [5.28, 0.76, 30.65]], "largest_force_eV_per_A": 0.061}, "notes_on_the_results": {"warnings": ["Alone, the slab of B₄C has states deep in its gap, as a face that isn't fully reconstructed does. Its bare levels, the dipole and the work may therefore be far from a real surface's, and so may the line-up where the crystals hardly bond.", "The joined cell has rearranged, moving an atom of Ag in BaAgSb by 1.8 Å, and another search could end elsewhere.", "Alone, the slab of B₄C has rearranged, moving an atom of B by 2.0 Å. Its bare levels are that slab's, and the work is measured against it.", "The joined cell is the search's own, and wasn't started again from the lower bare film, so it may not be the lowest. A lower one would have a higher work, and could have another line-up and dipole.", "The comparison with measurements had each search's own bare slabs and joined cell, so it doesn't test a work that is found this way.", "The comparison with measurements had no search of the whole zone, and took every spin–orbit shift from r²SCAN, so it doesn't test how the edges of BaAgSb are found here."]}, "run_times": ["structure search with the learned potential PET-MAD and D3 (366 atoms): 1,956 s on 16 vCPUs (AMD EPYC).", "r²SCAN+rVV10 potentials and edges of a bulk crystal in our DFT code, 2 runs (6 to 15 atoms): 5 to 6 s each on 16 vCPUs (AMD EPYC).", "HSE06 band edges of a bulk crystal in our DFT code, 2 runs (6 to 15 atoms): 6 to 11 s each on 16 vCPUs (AMD EPYC).", "r²SCAN+rVV10 relaxation of a slab in our DFT code, 6 runs (96 to 366 atoms): 280 to 4,248 s each on 16 vCPUs (AMD EPYC, Intel Xeon).", "r²SCAN+rVV10 single point of a slab in our DFT code, 5 runs (96 to 366 atoms): 74 to 883 s each on 16 vCPUs (Intel Xeon).", "r²SCAN+rVV10 relaxation of the film that starts from the table's slab in our DFT code (270 atoms): 304 s on 16 vCPUs (Intel Xeon).", "r²SCAN+rVV10 single point of the film that starts from the table's slab in our DFT code (270 atoms): 159 s on 16 vCPUs (Intel Xeon).", "HSE06 band edges of BaAgSb, at listed points and over the zone, in our DFT code (6 atoms): 20 s on 16 vCPUs (Intel Xeon).", "HSE06 band edges of BaAgSb over the zone, without and with spin–orbit coupling, each started from r²SCAN, in our DFT code (6 atoms): 110 s on 16 vCPUs (Intel Xeon).", "HSE06 band edges of B₄C, at listed points and over the zone, in our DFT code (15 atoms): 14 s on 16 vCPUs (AMD EPYC)."]}